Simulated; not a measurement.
{"material": "Pm-3n V₃Si(110) on F-43m ZnSe(110)", "family": "metals on semiconductors and insulators", "design": {"substrate": "ZnSe", "film": "V3Si", "fit": 1}, "method": "One abrupt interface between two stoichiometric slabs in vacuum, at 0 K, with the film strained to the substrate. Indices are on the axes of each space group's standard setting. Each crystal was relaxed beforehand in r²SCAN+rVV10 in VASP. The learned potential PET-MAD ranked its faces and endings, and with D3 chose the arrangement, and but for magnetic metals and some other magnets set the film's thinning and inner displacements and each slab's far face, which DFT holds as they are. r²SCAN+rVV10 in our DFT code (PAW, 480 eV, dipole correction) relaxed up to 6 Å on each side of the interface, and the same atoms of each slab alone, for up to three pairs of endings. The values are those of the pair with the highest work of separation less the cost of its two cuts, which is the potential's less what the bare slabs gain in DFT. Band edges are those of the unstrained bulk crystals in HSE06, plus any spin–orbit shift from r²SCAN in VASP, lined up by the atoms' potentials in each slab's middle, and followed to the interface along any field there.", "check_against_measurements": {"summary": "The barriers were compared with published measurements on 249 pairs, whatever face was measured and with a pair's two barriers related by its measured gap, and were 0.45 eV off for electrons and 0.53 for holes (root mean square), with the largest misses on wide gaps. Their differences between two substrates under one metal beat predicting none, though for electrons only narrowly without the gaps of over 5 eV, but those between two metals on one substrate didn't: they were 0.44 eV off against 0.38, though 70% of those measured at 0.2 eV or more had the right sign. The works were compared with those of 62 pairs, mostly from liquid drops on ceramics or glass and then raised by 28% (the median by which the solid metals' calculated surface energies exceed their liquids' measured surface tensions), and were 0.76 J/m² too high on average, most of all on nitrides, SiC and diamond, and their differences were worse than predicting none (1.04 against 0.54 J/m²). The dipole is unchecked. Where two metals' barriers were calculated to differ by 0.65 eV or more, the measured difference was typically a third of that, so a ranking of metals is the calculation's, and may not hold in real contacts. The 25 electron barriers that were calculated at 0.6 eV or less, with 1.5 eV or more for holes, were 0.5 eV too low on average. About a fifth of the library was added after this comparison: most of its magnets, ordered alloys and semimetals, every crystal of over 24 atoms, and those with Pr, Nd or a noble gas. Eleven electron barriers with those metals, seven of them Cr's, were then 0.77 eV off, or 0.43 without Cr on BN, which was 2.2 eV too low. Three more were stopped unfinished.", "properties": {"electron barrier": {"bar": "missed, with an error in a change of substrate of 0.63 eV, against a bar of 0.40 and 1.31 for predicting no change", "least_change_taken_as_resolved": "0.65 eV"}, "hole barrier": {"bar": "missed, with an error in a change of substrate of 0.80 eV, against a bar of 0.40 and 1.71 for predicting no change", "least_change_taken_as_resolved": "0.8 eV"}}, "failed": {"a barrier's change between two metals on one substrate": "an error of 0.44 eV, against a bar of 0.40 and 0.38 for predicting no change", "work of separation": "an error in a change of 1.04 J/m², against a bar of 0.45 and 0.54 for predicting no change"}}, "known_limit": "Against measurements of liquid metals on crystals with a gap, this method's works of separation did worse than predicting no change. They are those of ideal, clean faces, and can be many times the measured ones, above all on diamond, SiC and nitrides. Our DFT code often warns that a k-mesh, which is shifted off Γ, lacks the crystal's symmetry. For 107 bulk crystals with that warning, the HSE06 gaps were within 0.1 eV of VASP's. Its effect on the slabs is untested.", "warnings": ["V₃Si is taken to have no magnetic order, and so has no spin here, whether or not r²SCAN would give it a moment.", "Nothing tests how far the two crystals would react in time, or whether this interface could be grown. Other faces, endings or oxygen contents can give very different values."], "caution": "Some of these results are doubtful; see the notes after them.", "substrate": {"formula": "ZnSe", "space_group": "F-43m", "lattice_lengths_A": [5.645, 5.645, 5.645], "face": "(110)", "cells_in_the_ending": 1, "outer_planes_before_relaxing": "ZnSe, ZnSe at 2.0 Å", "on_the_relaxed_bare_face": "each element's outermost atom lies at a depth of 0.0 Å for Se and 0.6 Å for Zn", "hse06_gap_eV": 2.34, "r2scan_rvv10_gap_without_spin_orbit_coupling_eV": 1.87, "spin_orbit_coupling_included": true, "bare_ionisation_energy_eV": 6.18, "bare_electron_affinity_eV": 3.84}, "film": {"formula": "V3Si", "space_group": "Pm-3n", "lattice_lengths_A": [4.673, 4.673, 4.673], "face": "(110)", "cells_in_the_ending": 1, "outer_planes_before_relaxing": "V₂, V₂ at 0.8 Å, V₂ at 1.7 Å, Si₂ at 2.5 Å", "on_the_relaxed_bare_face": "each element's outermost atom lies at a depth of 0.0 Å for V and 2.4 Å for Si", "note": "The lattice lengths are the unstrained crystal's, and the bare levels the strained film's.", "bare_work_function_eV": 3.88}, "fit": "3 cells of V₃Si(110) on 4 of ZnSe(110), with [1-11] along [1-10], in 90.1 Å² and 176 atoms; the film is strained by −1.4% and −1.4% in the plane and +1.2% along its normal", "values": {"electron_barrier_eV": 0.48, "hole_barrier_eV": 1.86, "work_of_separation_J_per_m2": 2.51, "shortest_distance_across_A": 2.38, "interface_dipole_eV": -0.44}, "standard_errors": {}, "definitions": {"electron_barrier_eV": "The substrate's conduction edge less the Fermi level.", "hole_barrier_eV": "The Fermi level less the substrate's valence edge.", "work_of_separation_J_per_m2": "The energy to part the interface into two relaxed slabs, with the film still strained.", "shortest_distance_across_A": "The shortest distance between an atom of the substrate and one of the film.", "interface_dipole_eV": "How far joining raises the film's levels against the substrate's, from where a common vacuum level puts them."}, "search": ["the learned potential PET-MAD, with D3's dispersion, relaxed 32 placings of 3 pairs of endings, and has a work of separation of 2.85 J/m² for this one", "ZnSe ends, before relaxing and in one cell of its face, in ZnSe, ZnSe at 2.0 Å", "V₃Si ends, before relaxing and in one cell of its face, in V₂, V₂ at 0.8 Å, V₂ at 1.7 Å, Si₂ at 2.5 Å"], "other_endings": ["in the same DFT with V₃Si ending in Si, V₂ at 0.8 Å, V₂ at 1.7 Å, V₂ at 2.5 Å (the cut goes through a plane of Si₂, and leaves it partly filled, with Si), which ranks 0.85 J/m² behind: electron barrier 0.29 eV, hole barrier 2.05 eV, dipole +0.57 eV and work of separation 1.69 J/m², with a bare work function of 4.69 eV for V₃Si and Si–Zn nearest across (its joined cell's furthest atom, of Se, moved 2.76 Å; less sure, for charge in r²SCAN's own bands, a rearranged joined cell and the start of a reaction or of mixing)"], "bonding": "shortest distance across 2.38 Å (V–Se, the film's atom first); contacts within 1.17 times their covalent radii and 0.7 Å of both atoms' shortest: V–Se 21.1 per nm² at 2.38–3.18 Å, V–Zn 27.7 per nm² at 2.53–2.98 Å", "structure": {"cell_A": [[7.983, 0.0, 0.0], [0.0, 11.289, 0.0], [0.0, 0.0, 44.8]], "symbols": "Zn Se Zn Se Zn Se Zn Se Zn Se Zn Se Zn Se Zn Se Zn Se Zn Se Zn Se Zn Se Zn Se Zn Se Zn Se Zn Se Zn Se Zn Se Zn Se Zn Se Zn Se Zn Se Zn Se Zn Se Zn Se Zn Se Zn Se Zn Se Zn Se Zn Se Zn Se Zn Se Zn Se Zn Se Zn Se Zn Se Zn Se Zn Se Zn Se Zn Se Si Si V V V V V V Si Si V V V V V V Si Si V V V V V V Si Si V V V V V V Si Si V V V V V V Si Si V V V V V V Si Si V V V V V V Si Si V V V V V V Si Si V V V V V V Si Si V V V V V V Si Si V V V V V V Si Si V V V V V V", "substrate_atoms": 80, "positions_from_the_learned_potential_A": [[1.99, 3.24, 7.32], [3.99, 4.36, 6.68], [0.0, 11.28, 8.75], [2.0, 1.41, 8.85], [2.0, 2.83, 10.85], [0.0, 4.25, 10.81], [0.0, 0.0, 12.82], [2.0, 1.41, 12.82], [2.0, 2.82, 14.82], [0.0, 4.23, 14.82], [0.0, 0.0, 16.81], [2.0, 1.41, 16.81], [2.0, 2.82, 18.81], [0.0, 4.23, 18.81], [7.97, 11.27, 20.82], [1.98, 1.43, 20.86], [1.97, 3.06, 22.66], [0.12, 4.62, 22.94], [0.52, 10.71, 25.0], [2.75, 0.94, 24.45], [1.99, 8.88, 7.32], [3.99, 10.0, 6.68], [0.0, 5.63, 8.75], [2.0, 7.05, 8.85], [2.0, 8.48, 10.85], [0.0, 9.9, 10.81], [0.0, 5.64, 12.82], [2.0, 7.06, 12.82], [2.0, 8.47, 14.82], [0.0, 9.88, 14.82], [0.0, 5.64, 16.81], [2.0, 7.06, 16.81], [2.0, 8.47, 18.81], [0.0, 9.88, 18.81], [0.05, 5.69, 20.73], [2.05, 7.04, 20.79], [2.06, 8.36, 22.78], [0.05, 9.69, 22.77], [6.85, 3.53, 25.11], [1.78, 7.11, 25.04], [5.98, 3.24, 7.32], [7.98, 4.36, 6.68], [3.99, 11.28, 8.75], [5.99, 1.41, 8.85], [5.99, 2.83, 10.85], [3.99, 4.25, 10.81], [3.99, 0.0, 12.82], [5.99, 1.41, 12.82], [5.99, 2.82, 14.82], [3.99, 4.23, 14.82], [3.99, 0.0, 16.81], [5.99, 1.41, 16.81], [5.99, 2.82, 18.81], [3.99, 4.23, 18.81], [3.97, 11.28, 20.81], [5.96, 1.42, 20.77], [6.1, 3.16, 22.47], [4.08, 4.44, 22.95], [4.65, 10.76, 24.95], [7.32, 1.45, 23.88], [5.98, 8.88, 7.32], [7.98, 10.0, 6.68], [3.99, 5.63, 8.75], [5.99, 7.05, 8.85], [5.99, 8.48, 10.85], [3.99, 9.9, 10.81], [3.99, 5.64, 12.82], [5.99, 7.06, 12.82], [5.99, 8.47, 14.82], [3.99, 9.88, 14.82], [3.99, 5.64, 16.81], [5.99, 7.06, 16.81], [5.99, 8.47, 18.81], [3.99, 9.88, 18.81], [3.99, 5.63, 20.77], [6.0, 6.99, 20.77], [6.05, 8.31, 22.74], [4.09, 9.7, 22.76], [3.16, 3.36, 25.08], [5.87, 7.08, 25.04], [4.41, 10.91, 38.12], [0.51, 10.85, 38.12], [2.53, 9.42, 37.55], [7.71, 8.58, 37.55], [6.45, 10.88, 36.62], [7.78, 1.47, 36.63], [1.19, 10.36, 35.8], [1.06, 7.63, 35.8], [7.1, 9.01, 34.99], [5.8, 1.46, 34.99], [7.79, 0.06, 34.15], [5.12, 10.41, 34.15], [1.13, 9.0, 33.33], [2.46, 10.88, 33.33], [6.45, 1.0, 32.52], [6.46, 9.46, 32.51], [4.46, 10.88, 31.66], [0.46, 10.88, 31.66], [2.47, 9.46, 30.85], [7.79, 8.53, 30.85], [6.46, 10.87, 30.03], [7.81, 1.47, 30.01], [1.14, 10.43, 29.18], [1.16, 7.57, 29.19], [7.13, 8.99, 28.4], [5.79, 1.46, 28.44], [7.75, 0.08, 27.45], [5.18, 10.36, 27.44], [1.17, 8.97, 26.84], [2.48, 10.83, 26.75], [6.33, 1.12, 26.03], [6.57, 9.3, 25.97], [7.07, 3.39, 38.12], [3.17, 3.32, 38.12], [5.19, 1.89, 37.55], [2.39, 1.05, 37.55], [1.13, 3.35, 36.62], [2.46, 5.24, 36.63], [3.85, 2.84, 35.8], [3.72, 0.1, 35.8], [1.78, 1.48, 34.99], [0.48, 5.22, 34.99], [2.47, 3.82, 34.15], [7.78, 2.88, 34.15], [3.79, 1.47, 33.33], [5.12, 3.35, 33.33], [1.13, 4.77, 32.52], [1.14, 1.93, 32.51], [7.12, 3.35, 31.66], [3.13, 3.35, 31.66], [5.12, 1.94, 30.86], [2.46, 1.0, 30.82], [1.13, 3.35, 29.99], [2.44, 5.23, 30.0], [3.74, 2.89, 29.19], [3.8, 0.04, 29.18], [1.8, 1.48, 28.29], [0.46, 5.25, 28.35], [2.39, 3.87, 27.43], [7.79, 2.89, 27.49], [3.84, 1.45, 26.74], [5.06, 3.35, 26.95], [0.99, 4.83, 25.8], [1.03, 1.97, 25.82], [1.75, 7.15, 38.12], [5.84, 7.08, 38.12], [7.85, 5.66, 37.55], [5.05, 4.82, 37.55], [3.79, 7.12, 36.62], [5.12, 9.0, 36.63], [6.52, 6.6, 35.8], [6.39, 3.87, 35.8], [4.44, 5.24, 34.99], [3.14, 8.99, 34.99], [5.13, 7.58, 34.15], [2.45, 6.65, 34.15], [6.45, 5.23, 33.33], [7.78, 7.12, 33.33], [3.79, 8.53, 32.52], [3.8, 5.7, 32.51], [1.8, 7.11, 31.66], [5.79, 7.11, 31.66], [7.79, 5.7, 30.85], [5.11, 4.77, 30.86], [3.79, 7.12, 30.01], [5.12, 9.0, 30.01], [6.44, 6.66, 29.2], [6.45, 3.83, 29.22], [4.42, 5.26, 28.38], [3.15, 8.98, 28.37], [5.08, 7.63, 27.47], [2.52, 6.6, 27.45], [6.41, 5.28, 26.84], [7.8, 7.12, 26.76], [3.66, 8.55, 25.88], [3.97, 5.64, 25.79]], "relaxed_positions_A": [[1.99, 3.24, 7.32], [3.99, 4.36, 6.68], [0.0, 11.28, 8.75], [2.0, 1.41, 8.85], [2.0, 2.83, 10.85], [0.0, 4.25, 10.81], [0.0, 0.0, 12.82], [2.0, 1.41, 12.82], [2.0, 2.82, 14.82], [0.0, 4.23, 14.82], [0.0, 0.0, 16.81], [2.0, 1.41, 16.81], [2.0, 2.82, 18.81], [0.0, 4.23, 18.81], [8.01, 11.31, 20.84], [1.95, 1.53, 20.96], [1.61, 3.04, 23.09], [-0.09, 4.76, 22.9], [0.57, 10.68, 24.99], [2.76, 0.82, 24.5], [1.99, 8.88, 7.32], [3.99, 10.0, 6.68], [0.0, 5.63, 8.75], [2.0, 7.05, 8.85], [2.0, 8.48, 10.85], [0.0, 9.9, 10.81], [0.0, 5.64, 12.82], [2.0, 7.06, 12.82], [2.0, 8.47, 14.82], [0.0, 9.88, 14.82], [0.0, 5.64, 16.81], [2.0, 7.06, 16.81], [2.0, 8.47, 18.81], [0.0, 9.88, 18.81], [0.03, 5.73, 20.69], [2.05, 7.04, 20.77], [2.14, 8.33, 22.82], [0.13, 9.66, 22.77], [6.84, 3.62, 25.04], [1.88, 7.02, 25.06], [5.98, 3.24, 7.32], [7.98, 4.36, 6.68], [3.99, 11.28, 8.75], [5.99, 1.41, 8.85], [5.99, 2.83, 10.85], [3.99, 4.25, 10.81], [3.99, 0.0, 12.82], [5.99, 1.41, 12.82], [5.99, 2.82, 14.82], [3.99, 4.23, 14.82], [3.99, 0.0, 16.81], [5.99, 1.41, 16.81], [5.99, 2.82, 18.81], [3.99, 4.23, 18.81], [3.88, 11.3, 20.85], [5.93, 1.4, 20.75], [6.01, 3.17, 22.43], [4.0, 4.42, 22.95], [4.69, 10.73, 25.01], [7.33, 1.46, 23.81], [5.98, 8.88, 7.32], [7.98, 10.0, 6.68], [3.99, 5.63, 8.75], [5.99, 7.05, 8.85], [5.99, 8.48, 10.85], [3.99, 9.9, 10.81], [3.99, 5.64, 12.82], [5.99, 7.06, 12.82], [5.99, 8.47, 14.82], [3.99, 9.88, 14.82], [3.99, 5.64, 16.81], [5.99, 7.06, 16.81], [5.99, 8.47, 18.81], [3.99, 9.88, 18.81], [3.97, 5.59, 20.81], [5.97, 6.99, 20.72], [6.13, 8.27, 22.74], [4.17, 9.68, 22.77], [3.2, 3.3, 25.07], [5.87, 7.13, 25.08], [4.44, 10.9, 38.18], [0.54, 10.84, 38.18], [2.56, 9.41, 37.61], [7.74, 8.57, 37.61], [6.48, 10.87, 36.69], [7.81, 1.46, 36.69], [1.22, 10.35, 35.86], [1.09, 7.62, 35.86], [7.13, 9.0, 35.05], [5.82, 1.45, 35.06], [7.81, 0.05, 34.21], [5.14, 10.4, 34.21], [1.16, 8.99, 33.39], [2.49, 10.87, 33.39], [6.48, 0.99, 32.58], [6.49, 9.45, 32.57], [4.49, 10.87, 31.73], [0.49, 10.87, 31.73], [2.49, 9.45, 30.89], [7.81, 8.52, 30.91], [6.49, 10.88, 30.07], [7.82, 1.45, 30.05], [1.18, 10.41, 29.22], [1.17, 7.56, 29.24], [7.16, 8.98, 28.47], [5.82, 1.45, 28.44], [7.76, 0.02, 27.47], [5.17, 10.36, 27.47], [1.19, 8.92, 26.89], [2.46, 10.81, 26.8], [6.42, 1.17, 25.99], [6.65, 9.32, 26.02], [7.1, 3.38, 38.18], [3.2, 3.31, 38.18], [5.22, 1.88, 37.61], [2.42, 1.04, 37.61], [1.15, 3.34, 36.69], [2.49, 5.23, 36.69], [3.88, 2.83, 35.86], [3.75, 0.09, 35.86], [1.81, 1.47, 35.05], [0.5, 5.21, 35.06], [2.49, 3.81, 34.21], [7.8, 2.87, 34.21], [3.82, 1.46, 33.39], [5.15, 3.34, 33.39], [1.15, 4.76, 32.58], [1.16, 1.92, 32.57], [7.15, 3.34, 31.73], [3.15, 3.34, 31.73], [5.16, 1.93, 30.89], [2.48, 0.99, 30.86], [1.15, 3.32, 30.04], [2.48, 5.22, 30.04], [3.79, 2.86, 29.22], [3.8, 0.06, 29.21], [1.79, 1.48, 28.33], [0.52, 5.23, 28.4], [2.47, 3.86, 27.45], [7.79, 2.9, 27.47], [3.85, 1.43, 26.8], [5.1, 3.35, 26.95], [1.06, 4.79, 25.87], [1.07, 1.97, 25.81], [1.78, 7.14, 38.18], [5.86, 7.07, 38.18], [7.88, 5.65, 37.61], [5.08, 4.81, 37.61], [3.82, 7.11, 36.69], [5.15, 8.99, 36.69], [6.54, 6.59, 35.86], [6.41, 3.86, 35.86], [4.47, 5.23, 35.05], [3.16, 8.98, 35.06], [5.15, 7.57, 34.21], [2.48, 6.64, 34.21], [6.48, 5.22, 33.39], [7.81, 7.11, 33.39], [3.81, 8.52, 32.58], [3.82, 5.69, 32.57], [1.82, 7.1, 31.73], [5.81, 7.1, 31.73], [7.82, 5.68, 30.89], [5.14, 4.76, 30.9], [3.82, 7.1, 30.05], [5.15, 8.99, 30.06], [6.49, 6.64, 29.24], [6.48, 3.83, 29.26], [4.47, 5.25, 28.45], [3.17, 8.97, 28.43], [5.14, 7.62, 27.53], [2.56, 6.6, 27.51], [6.46, 5.29, 26.91], [7.87, 7.12, 26.79], [3.69, 8.52, 25.94], [4.1, 5.55, 25.81]], "largest_force_eV_per_A": 0.063}, "notes_on_the_results": {"warnings": ["The joined cell has rearranged, moving an atom of Zn in ZnSe by 2.5 Å, and another search could end elsewhere.", "The crystals have begun to react or mix, and the values include that. These atoms have lost at least half of their shortest bonds to their own crystal, and are bonded to the other: 2 Se of ZnSe (from Zn to V)."]}, "run_times": ["structure search with the learned potential PET-MAD and D3 (176 atoms): 533 s on 16 vCPUs (AMD EPYC).", "r²SCAN+rVV10 potentials and edges of a bulk crystal in our DFT code (2 atoms): 5 s on 16 vCPUs (Intel Xeon).", "HSE06 band edges of a bulk crystal in our DFT code (2 atoms): 6 s on 16 vCPUs (AMD EPYC).", "r²SCAN+rVV10 relaxation of a slab in our DFT code, 5 runs (80 to 176 atoms): 35 to 727 s each on 16 vCPUs (AMD EPYC).", "r²SCAN+rVV10 single point of a slab in our DFT code, 2 runs (176 atoms): 293 to 327 s each on 60 vCPUs (AMD EPYC, Intel Xeon).", "r²SCAN+rVV10 single point of a slab in our DFT code, 3 runs (80 to 96 atoms): 56 to 128 s each on 16 vCPUs (AMD EPYC, Intel Xeon)."]}